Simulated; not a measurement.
{"formula": "ScMn6In6", "space_group": "Immm", "property": "magnetic ground state among collinear orders", "method": {"name": "r²SCAN", "program": "dft", "known_error": "On metals of V to Ni other than oxides and halides in our tests, it told rightly whether a magnet has a net moment or is an antiferromagnet in 82 of 96, made strong magnets' net moments 14% too large on average, and gave moments to 13 of 22 that have no magnetic order. Its competing phases and elements may have used any of our builds. Put on one zero, their energies agreed within 0.13 meV per atom in nine of ten, but about one magnetic run in fifty ended in another state."}, "notes": ["The moments are spins alone, and a site's is that within a sphere whose radius is about 0.4 of its atom's shortest bond.", "A label such as Mn1 counts that element's sites, in the structure's order.", "Plain r²SCAN's moments in the antiferromagnetic metals that we tested were about right where the measured ones are large, but 1 to 2 μB too high where those are about 2 μB or less. Plain r²SCAN also gives moments, small or large, to many metals that have no magnetic order.", "r²SCAN's large moments on Mn made several metals' volumes over 5% too large in our tests."], "caution": "Some of these results are doubtful; see the notes after them.", "structure": {"cell": {"a": 5.586, "b": 9.444, "c": 9.582}, "sites": [["Sc", "2a", 0, 0, 0], ["Mn", "4h", 0, 0.2575, 0.5], ["Mn", "8k", 0.25, 0.25, 0.25], ["In", "4g", 0, 0.3234, 0], ["In", "4i", 0, 0, 0.336], ["In", "4j", 0.5, 0, 0.1678]], "relaxed_in": "r²SCAN", "starting_structure": "a guess, made by putting other elements into a known structure and scaling its cell"}, "values": {"magnetic_order": "antiferromagnetic", "kind_of_order_is_decided_in_this_method": true, "net_moment_μB_per_formula_unit": 0.0, "site_moments_μB": {"Mn1": [3.84, -3.84], "Mn2": [3.85, -3.85], "In1": [0.14, -0.14]}, "list_of_orders": [{"order": "the ground state's order (spins opposed in none of the Mn1–Mn2 pairs at 2.78 Å, none of the Mn2–Mn2 pairs at 2.78 Å and all of the Mn1–Mn1 pairs at 4.48 Å)", "energy_meV_per_magnetic_atom": -14.6}, {"order": "parallel spins", "energy_meV_per_magnetic_atom": 0}, {"order": "spins opposed in half of the Mn1–Mn2 pairs at 2.78 Å, none of the Mn2–Mn2 pairs at 2.78 Å and none of the Mn1–Mn1 pairs at 4.48 Å", "energy_meV_per_magnetic_atom": 8.2}, {"order": "spins opposed in all of the Mn1–Mn2 pairs at 2.78 Å, none of the Mn2–Mn2 pairs at 2.78 Å and all of the Mn1–Mn1 pairs at 4.48 Å", "energy_meV_per_magnetic_atom": 47}]}, "ground_state": {"method": "r²SCAN", "program": "dft", "energy_above_hull_meV_per_atom": 21}, "notes_on_the_results": {"notes": ["By their coarse meshes of k-points, the list's energies can be several meV off.", "Spins are parallel out to 2.79 Å, and opposed in all of the Mn1–Mn1 pairs at 4.58 Å and in all of the Mn2–Mn2 pairs at 4.72 Å. The spins form alternating (010) layers, 4.7 Å apart.", "This is the lowest state found from 18 collinear starts. The list's distances and energies, per Mn, are from rougher runs with fewer k-points, on the structure relaxed from parallel spins. With the two compared states relaxed and with the full k-points, this state lies 21 meV per Mn below parallel spins. The list leaves out further states, from +9.8 up.", "By our own fit to the orders' energies, the couplings compete. So a non-collinear order, which this search leaves out, may be lower."]}}